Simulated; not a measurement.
{"formula": "CaSb2O4", "space_group": "C2/m", "property": "orbital make-up of the electronic states", "method": {"name": "r²SCAN+rVV10, with Löwdin's projections of the states", "program": "our DFT code", "known_error": "In our tests on 61 crystals, our DFT code and VASP agreed within 0.05 eV on a centre and 1 point on a share nine times in ten, but another choice of orbitals often changes a share by 10 to 60% of itself, and typically moves a centre by 0.1 eV, or by 0.3 for an early metal's d and 0.7 for a metal's p."}, "notes": ["Our DFT code projects the states on free atoms' orbitals, made orthogonal by Löwdin's method, and our own script averages over energy, so counts and shares are approximate.", "A shell's centre is the mean energy of the middle 80% of its filled states, over all its element's atoms, and its marks are the means around their 10% and 90% points. Its count includes its share of the bonds, so a formally empty shell has one too.", "What a shell has below the lowest energy that is counted, as in the 2s bands of N, O and F, is left out, so its count can be short.", "Energies are from the valence-band top, and states are counted down to −12 eV, or −17 for Sb 5s. A shell may have gaps between its marks, so its centre is a mean and needn't be a level. Weight in a distant band can pull a mark far out, and the centre too.", "The shares of the highest filled and the lowest empty state are means over any states that are degenerate with them. Those within 0.3 eV can differ, since a flatter band nearby can outweigh that state.", "The rest of the states lies in shells that aren't named, such as most elements' outer s, or in no orbital, as between the atoms. Most metals' empty p shells aren't projected on, so their neighbours' counts and shares take in part of that weight.", "The empty d shell of Ca is projected on for the shares, and not for the counts.", "The d shell of Ca is wide enough to take in part of the neighbours' states, so its weight in the filled states can be too high.", "These states are calculated without spin–orbit coupling, which would split Sb 5p.", "The remaining notes are on the crystal's structure and ground state.", "The gap in r²SCAN+rVV10 is typically 20 to 30% too narrow, by our tests."], "caution": "The crystal's structure or ground state is in some doubt; see the notes after the results.", "values": {"filled_shells": {"Sb 5s": {"electrons_per_atom": 1.4, "centre_eV": -6.19, "lower_mark_eV": -9.1, "upper_mark_eV": -0.6}, "Sb 5p": {"electrons_per_atom": 1.6, "centre_eV": -3.41, "lower_mark_eV": -6.0, "upper_mark_eV": -0.7}, "O 2p": {"electrons_per_atom": 5.1, "centre_eV": -2.83, "lower_mark_eV": -6.3, "upper_mark_eV": -1.0}}, "shares_within_0.3_eV_of_the_valence_band_top_percent": {"O 2p": 55, "Sb 5s": 21, "Sb 5p": 21, "Ca 3d": 1, "the rest": 2}, "shares_within_0.3_eV_of_the_conduction_band_bottom_percent": {"Sb 5p": 62, "O 2p": 19, "Sb 5s": 3, "Ca 3d": 2, "the rest": 14}, "shares_of_the_highest_filled_state_percent": {"O 2p": 52, "Sb 5s": 24, "Sb 5p": 21, "Ca 3d": 1, "the rest": 2}, "shares_of_the_lowest_empty_state_percent": {"Sb 5p": 62, "O 2p": 17, "Ca 3d": 4, "the rest": 17}}, "structure": {"cell": {"a": 18.975, "b": 4.083, "c": 5.958, "beta": 96.84}, "sites": [["Ca", "4i", 0.2413, 0, 0.2537], ["Sb", "4i", 0.0986, 0, 0.8411], ["Sb", "4i", 0.4127, 0, 0.708], ["O", "4i", 0.1007, 0, 0.1866], ["O", "4i", 0.2, 0, 0.8623], ["O", "4i", 0.3137, 0, 0.5929], ["O", "4i", 0.4046, 0, 0.0474]], "relaxed_in": "r²SCAN+rVV10", "starting_structure": "a guess, made by putting other elements into another crystal's structure, and relaxing or resizing it with learned potentials"}, "ground_state": {"method": "r²SCAN+rVV10", "program": "our DFT code", "energy_above_hull_meV_per_atom": 16, "magnetic_order": "none"}, "notes_on_the_results": {"notes": ["The remaining notes are on the crystal's structure and ground state.", "Learned potentials relaxed some other structures of this formula and put them higher, and DFT didn't calculate them, so one may still be lower."]}, "run_times": {"this_property": ["Our DFT code, r²SCAN+rVV10 single point with density of states, 2 runs (14 atoms, 245 k-points, 1,960-point k-mesh for the density of states): 45 s to 2.3 min each on 16 vCPUs.", "Of these, the runs added for the analysis of the shells (methods run: r²SCAN+rVV10) used 12 vCPU-minutes.", "Of these, the runs added for the analysis of the band edges (methods run: r²SCAN+rVV10) used 36 vCPU-minutes.", "A calculation may also rest on runs that weren't added for it."]}}